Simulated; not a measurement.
{"formula": "Y2AgSi3", "space_group": "Imm2", "property": "Bader charges", "method": {"name": "r²SCAN, with Bader's analysis of the density", "program": "our DFT code", "known_error": "In our tests on over 100 crystals, our DFT code's and VASP's mean charges of an element differed by 0.01 e in the median, and by about 0.3 e at most, in perchlorates, where our DFT code's match a calculation with all the electrons."}, "notes": ["Sites are numbered by element in the order of the structure's list, and are given only where an element's atoms differ by 0.05 e or more.", "A Bader charge is not an oxidation state: in a salt it's usually smaller, and in an alloy it also counts how the atoms share the space.", "Our own script averages the atoms' charges, and gives any maximum of the density on a bond between two like atoms of a non-metal or metalloid to those atoms.", "Electrons between the atoms, as in an electride, count as an atom's unless the density has a maximum there."], "values": {"mean_charges_e": {"Y": 1.67, "Ag": -1.03, "Si": -0.77}, "charges_of_unlike_sites_e": {"Si1": -0.83, "Si2": -0.47, "Si3": -1.01}, "mean_basin_volumes_Å3": {"Y": 16.0, "Ag": 23.5, "Si": 21.3}}, "structure": {"cell": {"a": 3.969, "b": 4.203, "c": 14.296}, "sites": [["Y", "2a", 0, 0, 0], ["Y", "2b", 0, 0.5, 0.2679], ["Ag", "2a", 0, 0, 0.5958], ["Si", "2a", 0, 0, 0.4277], ["Si", "2b", 0, 0.5, 0.6784], ["Si", "2b", 0, 0.5, 0.8392]], "relaxed_in": "r²SCAN", "starting_structure": "a guess, made by putting other elements into another crystal's structure, and relaxing or resizing it with learned potentials"}, "ground_state": {"method": "r²SCAN", "program": "our DFT code", "energy_above_hull_meV_per_atom": 0, "magnetic_order": "none"}, "run_times": {"this_property": ["Our DFT code, r²SCAN single point with Bader charges (6 atoms, 800 k-points): 28 s on 4 vCPUs (AMD EPYC)."]}}